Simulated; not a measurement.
{"property": "local vibrational modes of a defect", "host": "α-Al₂O₃", "formula": "Al2O3", "defect": "P on a site of O", "symbol": "P_O", "charge": "-1", "space_group_of_the_host": "R-3c", "series": ["Local modes of an atom on a site of O in α-Al₂O₃", "Local modes of P_O in α-Al₂O₃, by charge", "Local modes of P_O(-1) across hosts"], "method": "Every value is calculated by DFT, and not measured, in the plane-wave PAW program VASP 6.6.1, and is in the meta-GGA r²SCAN unless it's under another method's name. The cell has 80 sites, on the lattice of r²SCAN in our DFT code, with one mean-value k-point, a cutoff of 500 eV and the PAW files Al, O_GW_new and P_GW. Its charge has a uniform background, and its forces no correction for that. Each run began with a rough one in PBEsol, from neutral atoms, whose mismatch in charge can set off a BRMIX warning there. The form and spin that it starts from were the lowest at this charge in HSE06, in a search of many sites, shapes and spins in our DFT code, in which this charge is stable for some Fermi levels. That leaves out states whose carrier spreads into the host's bands. Such a search misses a lower form in about 4% of cases. r²SCAN relaxed that start, and moved the light atom (P#1) by ±0.02 Å along three axes. The other force constants began as the perfect supercell's in r²SCAN, with guessed springs for new bonds. Those that a local mode needs were then calculated, by further moves along it, until at least 95% of it lay along calculated moves. That analysis is by our own code. To compare methods, the screened hybrid HSE06 and the GGAs PBEsol and RPBE were each set to relax the defect in that cell, and to move one light atom there along its stiffest axis. As a check, r²SCAN did the same in a larger cell, of 190 sites. All keep that one lattice. Each method's own would change its values. There is no dispersion term, spin–orbit coupling, temperature or zero-point expansion of the lattice.", "lab_check": "For modes of heavier atoms, r²SCAN passed a check against 45 measured lines in semiconductors, with none in an oxide. It found no mode for one. Its harmonic values of the rest were 2.0% off on average and 9% at worst, and its changes between defects in one host were 8% off, with the right sign in 269 of the 270 that were over 3%. HSE06 was about 2% off, and PBEsol and RPBE 3 to 4% too low. Over both H and heavier atoms, 45 isotope shifts were 4.6% off. Most of the measured lines were read in abstracts, reviews and tables, and no mode in a gap of the host's bands was among them.", "known_error": "In 95 defects in oxides, nitrides and other crystals with wide gaps, a cell of about twice this size changed local modes by 0.5% on average and 2.6% at most, but for one that relaxed otherwise. A 2×2×2 k-mesh changed those of about 120 defects by 0.2% on average and 3% at most. Harder PAW files at 950 eV changed 115 defects' modes by 0.5% on average and 7% at most. Moving every atom changed three defects' by at most 0.2%. A mode near a band's edge can count as local in one cell and not in another, and one can be missed if it's weakly localised, above all in a gap, or if it lies mostly on a displaced neighbour. Under 1,000 cm⁻¹ HSE06's values, which come from its forces, are now and then rough. ", "definitions": "A local mode here lies outside the perfect crystal's phonon bands (over 1% above their top, or in a gap and 2.5% clear of them), and has at least 30% of its kinetic energy on the light atoms and their neighbours. The defect's other atoms may have modes of their own, which are given apart, and only where they were calculated and lie over 2% above the bands. The point group is that of the atoms within about 3 Å of the defect, to 0.05 Å. Modes that it makes degenerate are given as one, at their mean, since the cell's shape and its k-points can split them, and can lower the point group too. Wavenumbers are harmonic unless they're called anharmonic, and are for each element's commonest isotope. Whether a mode shows in infrared absorption or Raman scattering isn't calculated. A light atom's force constants and own wavenumbers are with every other atom held, along its three principal axes, and aren't lines of a spectrum. Its quartiles are those of the wavenumbers among which its kinetic energy along that axis is shared once all atoms move. Inside the host's bands these are rough, since they rest mostly on the perfect crystal's force constants, and are no sharp lines. A small v is a vacancy.", "structure_in_r²SCAN": {"shape": "One P lies on a 4-fold site of O, with 4 Al at 2.08 to 2.16 Å.", "point_group": "C2", "atoms_Å": {"P#1": "0.000 0.000 0.000", "Al#2": "0.917 -1.629 -0.911", "Al#3": "-1.867 -0.022 0.917", "Al#4": "0.875 1.380 -1.411", "Al#5": "0.758 1.446 1.415"}, "largest_force_left_eV/Å": 0.006}, "electrons_in_r²SCAN": {"net_spin_μB": 0, "least_gap_within_one_spin_at_the_k_point_eV": 4.87, "energies_of_other_net_spins_above_it_unrelaxed_eV": {"2 μB": 5.28}}, "top_of_the_host's_phonon_bands_in_r²SCAN": "877 cm⁻¹, from the force constants of a perfect cell of 190 sites. Those lack the long-range field of the longest longitudinal optical waves, which may lie higher, or in a gap. Without that field a gap among the optical bands can also close, and a mode in it then isn't listed.", "local_modes": "In r²SCAN none was found about P#1, whose motion is shared among the host's own modes, or only weakly localised.", "light_atoms_in_r²SCAN": [{"atom": "P#1", "neighbours_Å": {"Al#2": 2.08, "Al#3": 2.08, "Al#4": 2.159, "Al#5": 2.161}, "principal_axes": [{"axis": "0.66 -0.38 -0.65", "force_constant_eV/Å²": 47.5, "own_wavenumber_cm⁻¹": 646, "quartiles_cm⁻¹": [330, 770, 790]}, {"axis": "-0.50 -0.87 0.00", "force_constant_eV/Å²": 34.5, "own_wavenumber_cm⁻¹": 550, "quartiles_cm⁻¹": [300, 510, 710]}, {"axis": "0.56 -0.32 0.76", "force_constant_eV/Å²": 13.9, "own_wavenumber_cm⁻¹": 349, "quartiles_cm⁻¹": [180, 220, 450]}]}], "own_wavenumber_of_P#1_along_its_stiffest_axis": {"by_method_cm⁻¹": {"r²SCAN": 646, "HSE06": 638, "PBEsol": 632, "RPBE": 642, "r²SCAN in the larger cell": 637}, "methods'_range_as_%_of_their_mean": 2.1}, "bonds_by_method_Å": {"mean from P#1 to Al#2, Al#3, Al#4 and Al#5": {"r²SCAN": 2.12, "HSE06": 2.122, "PBEsol": 2.123, "RPBE": 2.119, "r²SCAN in the larger cell": 2.126}}, "host_crystal": {"primitive_cell_Å": ["-4.7596 0.0000 0.0000", "2.3798 -4.1219 0.0000", "-2.3798 1.3740 4.3321"], "supercell_matrices": {"80 sites": [[-2, -2, 0], [-2, 0, 0], [0, 0, -2]]}}, "run_times": ["r²SCAN relaxation, force constants and local modes, in VASP, in the small cell (80 atoms): 768 s on 16 vCPUs (AMD EPYC).", "HSE06 relaxation and displacements, in VASP, in the small cell (80 atoms): 436 s on 16 vCPUs (Intel Xeon).", "PBEsol relaxation and displacements, in VASP, in the small cell (80 atoms): 187 s on 16 vCPUs (AMD EPYC).", "RPBE relaxation and displacements, in VASP, in the small cell (80 atoms): 103 s on 16 vCPUs (Intel Xeon).", "r²SCAN relaxation and displacements, in VASP, in the main cell (190 atoms): 3,276 s on 16 vCPUs (AMD EPYC).", "r²SCAN single point at another spin, in VASP, in the small cell (80 atoms): 128 s on 16 vCPUs (AMD EPYC)."]}